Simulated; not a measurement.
{"material": "I-42d AgGaSe₂(101) on Pa-3 RuSe₂(100)", "family": "junctions of semiconductors and insulators", "design": {"substrate": "RuSe2", "film": "AgGaSe2", "fit": 1}, "method": "One abrupt interface between two stoichiometric slabs in vacuum, at 0 K, with the film strained to the substrate. Indices are on the axes of each space group's standard setting. Each crystal was relaxed beforehand in r²SCAN+rVV10 in VASP. The learned potential PET-MAD ranked its faces and endings, and with D3 chose the arrangement, and but for magnetic metals and some other magnets set the film's thinning and inner displacements and each slab's far face, which DFT holds as they are. r²SCAN+rVV10 in our DFT code (PAW, 480 eV, dipole correction) relaxed up to 6 Å on each side of the interface, and the same atoms of each slab alone, for up to three pairs of endings. The values are those of the pair with the highest work of separation less the cost of its two cuts, which is the potential's less what the bare slabs gain in DFT. Band edges are those of the unstrained bulk crystals in HSE06, plus any spin–orbit shift from r²SCAN in VASP, lined up by the atoms' potentials in each slab's middle, and followed to the interface along any field there.", "check_against_measurements": {"summary": "The valence offsets were compared with published measurements on 103 pairs, whatever face was measured, and the conduction offsets on 40, many of them derived from measured gaps. They were 0.91 and 0.93 eV off (root mean square). Half of the valence offsets were within 0.38 eV, but 19 missed by over 1 eV, and the worst by 3.9 eV. Sorted afterwards, those with a face that is said to be made neutral by a partly filled plane, or with a warning of a field, did no better than predicting no change, and those with a gap of over 6 eV were about 1.2 eV off. The work and the dipole are unchecked. About a fifth of the library was added after this comparison: most of its magnets, ordered alloys and semimetals, every crystal of over 24 atoms, and those with Pr, Nd or a noble gas.", "properties": {"valence offset": {"bar": "missed, with a mean error in a change of 0.92 eV, against a bar of 0.35 and 1.76 for predicting no change", "least_change_taken_as_resolved": "0.95 eV"}, "conduction offset": {"bar": "missed, with a mean error in a change of 0.70 eV, against a bar of 0.35 and 1.42 for predicting no change", "least_change_taken_as_resolved": "0.95 eV"}}}, "known_limit": "Our DFT code often warns that a k-mesh, which is shifted off Γ, lacks the crystal's symmetry. For 107 bulk crystals with that warning, the HSE06 gaps were within 0.1 eV of VASP's. Its effect on the slabs is untested.", "warnings": ["Nothing tests how far the two crystals would react in time, or whether this interface could be grown. Other faces, endings or oxygen contents can give very different values."], "caution": "Some of these results are doubtful; see the notes after them.", "substrate": {"formula": "RuSe2", "space_group": "Pa-3", "lattice_lengths_A": [5.957, 5.957, 5.957], "face": "(100)", "cells_in_the_ending": 1, "outer_planes_before_relaxing": "Se₂, Ru₂ at 0.7 Å, Se₂ at 1.4 Å, Se₂ at 3.0 Å", "on_the_relaxed_bare_face": "each element's outermost atom lies at a depth of 0.0 Å for Se and 0.8 Å for Ru", "hse06_gap_eV": 1.23, "r2scan_rvv10_gap_without_spin_orbit_coupling_eV": 0.47, "spin_orbit_coupling_included": true, "bare_ionisation_energy_eV": 5.94, "bare_electron_affinity_eV": 4.71}, "film": {"formula": "AgGaSe2", "space_group": "I-42d", "lattice_lengths_A": [5.982, 5.982, 10.955], "face": "(101)", "cells_in_the_ending": 1, "outer_planes_before_relaxing": "Se, Ga at 0.5 Å, Se at 1.2 Å, Ga at 1.8 Å", "on_the_relaxed_bare_face": "each element's outermost atom lies at a depth of 0.0 Å for Se, 1.1 Å for Ga and 3.1 Å for Ag", "note": "The lattice lengths are the unstrained crystal's, and the bare levels the strained film's.", "hse06_gap_eV": 1.39, "r2scan_rvv10_gap_without_spin_orbit_coupling_eV": 0.83, "spin_orbit_coupling_included": true, "bare_ionisation_energy_eV": 5.92, "bare_electron_affinity_eV": 4.53}, "fit": "2 cells of AgGaSe₂(101) on 2 of RuSe₂(100), with [010] along [010], in 71.0 Å² and 176 atoms; the film is strained by −0.4% and −4.5% in the plane and +2.4% along its normal", "values": {"valence_offset_eV": 0.49, "conduction_offset_eV": 0.65, "work_of_separation_J_per_m2": 0.64, "shortest_distance_across_A": 2.47, "interface_dipole_eV": 0.47, "alignment": "staggered (type II), with the lower conduction edge in RuSe₂ and the higher valence edge in AgGaSe₂"}, "standard_errors": {}, "definitions": {"valence_offset_eV": "The film's valence edge less the substrate's.", "conduction_offset_eV": "The film's conduction edge less the substrate's.", "work_of_separation_J_per_m2": "The energy to part the interface into two relaxed slabs, with the film still strained.", "shortest_distance_across_A": "The shortest distance between an atom of the substrate and one of the film.", "interface_dipole_eV": "How far joining raises the film's levels against the substrate's, from where a common vacuum level puts them."}, "search": ["the learned potential PET-MAD, with D3's dispersion, relaxed 32 placings of 2 pairs of endings, and has a work of separation of 0.72 J/m² for this one", "RuSe₂ ends, before relaxing and in one cell of its face, in Se₂, Ru₂ at 0.7 Å, Se₂ at 1.4 Å, Se₂ at 3.0 Å", "AgGaSe₂ ends, before relaxing and in one cell of its face, in Se, Ga at 0.5 Å, Se at 1.2 Å, Ga at 1.8 Å"], "other_endings": ["in the same DFT with AgGaSe₂ ending in Ag, Se at 0.7 Å, Ag at 1.3 Å, Se at 2.1 Å, which ranks 0.04 J/m² behind: valence offset +0.25 eV, conduction offset +0.42 eV, dipole +0.05 eV and work of separation 0.60 J/m², with a bare ionisation energy of 5.73 eV for AgGaSe₂ and Se–Ru nearest across (its joined cell's furthest atom, of Ag, moved 1.43 Å; less sure, for a rearranged joined cell)"], "bonding": "shortest distance across 2.47 Å (Ga–Ru, the film's atom first); contacts within 1.17 times their covalent radii and 0.7 Å of both atoms' shortest: Ga–Ru 1.4 per nm² at 2.47 Å, Se–Ru 4.2 per nm² at 2.48–2.70 Å, Ga–Se 1.4 per nm² at 2.50 Å", "structure": {"cell_A": [[5.957, 0.0, 0.0], [0.0, 11.914, 0.0], [0.0, 0.0, 64.0]], "symbols": "Se Se Ru Ru Se Se Se Se Ru Ru Se Se Se Se Ru Ru Se Se Se Se Ru Ru Se Se Se Se Ru Ru Se Se Se Se Ru Ru Se Se Se Se Ru Ru Se Se Se Se Ru Ru Se Se Se Se Ru Ru Se Se Se Se Ru Ru Se Se Se Se Ru Ru Se Se Se Se Ru Ru Se Se Se Se Ru Ru Se Se Se Se Ru Ru Se Se Se Se Ru Ru Se Se Se Se Ru Ru Se Se Ag Se Ag Se Ga Se Ga Se Ag Se Ag Se Ga Se Ga Se Ag Se Ag Se Ga Se Ga Se Ag Se Ag Se Ga Se Ga Se Ag Se Ag Se Ga Se Ga Se Ag Se Ag Se Ga Se Ga Se Ag Se Ag Se Ga Se Ga Se Ag Se Ag Se Ga Se Ga Se Ag Se Ag Se Ga Se Ga Se Ag Se Ag Se Ga Se Ga Se", "substrate_atoms": 96, "positions_from_the_learned_potential_A": [[3.71, 3.69, 7.38], [5.23, 0.7, 7.38], [5.89, 2.89, 8.2], [3.05, 11.82, 8.2], [2.26, 2.22, 8.71], [0.72, 5.19, 8.71], [3.7, 5.23, 10.35], [5.24, 2.26, 10.35], [0.0, 0.01, 11.04], [2.98, 2.98, 11.04], [2.25, 0.73, 11.76], [0.73, 3.71, 11.76], [3.69, 3.69, 13.31], [5.24, 0.71, 13.31], [0.0, 2.98, 14.03], [2.98, 0.0, 14.03], [2.26, 2.26, 14.74], [0.71, 5.24, 14.74], [3.69, 5.24, 16.29], [5.24, 2.26, 16.29], [0.0, 0.0, 17.01], [2.98, 2.98, 17.01], [2.26, 0.71, 17.72], [0.71, 3.69, 17.72], [3.69, 3.69, 19.27], [5.24, 0.71, 19.27], [0.0, 2.98, 19.98], [2.98, 0.0, 19.98], [2.26, 2.26, 20.7], [0.71, 5.24, 20.7], [3.69, 5.24, 22.25], [5.24, 2.26, 22.25], [0.0, 0.0, 22.96], [2.98, 2.98, 22.96], [2.26, 0.71, 23.68], [0.71, 3.69, 23.68], [3.69, 3.71, 25.25], [5.24, 0.73, 25.22], [0.0, 2.99, 25.94], [2.97, 0.01, 25.92], [2.27, 2.3, 26.67], [0.71, 5.25, 26.67], [3.7, 5.19, 28.31], [5.25, 2.25, 28.26], [5.93, 11.89, 28.82], [2.94, 2.9, 28.91], [2.15, 0.7, 29.52], [0.73, 3.65, 29.63], [3.71, 9.64, 7.38], [5.23, 6.66, 7.38], [5.89, 8.84, 8.2], [3.05, 5.87, 8.2], [2.26, 8.17, 8.71], [0.72, 11.15, 8.71], [3.7, 11.19, 10.35], [5.24, 8.21, 10.35], [0.0, 5.96, 11.04], [2.98, 8.94, 11.04], [2.25, 6.69, 11.76], [0.73, 9.67, 11.76], [3.69, 9.65, 13.31], [5.24, 6.67, 13.31], [0.0, 8.94, 14.03], [2.98, 5.96, 14.03], [2.26, 8.22, 14.74], [0.71, 11.2, 14.74], [3.69, 11.2, 16.29], [5.24, 8.22, 16.29], [0.0, 5.96, 17.01], [2.98, 8.94, 17.01], [2.26, 6.67, 17.72], [0.71, 9.65, 17.72], [3.69, 9.65, 19.27], [5.24, 6.67, 19.27], [0.0, 8.94, 19.98], [2.98, 5.96, 19.98], [2.26, 8.22, 20.7], [0.71, 11.2, 20.7], [3.69, 11.2, 22.25], [5.24, 8.22, 22.25], [0.0, 5.96, 22.96], [2.98, 8.94, 22.96], [2.26, 6.67, 23.68], [0.71, 9.65, 23.68], [3.69, 9.65, 25.24], [5.24, 6.67, 25.25], [5.95, 8.94, 25.94], [2.97, 5.96, 25.99], [2.26, 8.24, 26.7], [0.7, 11.21, 26.6], [3.65, 11.21, 28.2], [5.22, 8.22, 28.28], [5.95, 5.87, 28.91], [2.93, 9.0, 28.94], [2.2, 6.76, 29.65], [0.68, 9.7, 29.56], [4.42, 10.72, 56.05], [5.5, 3.31, 56.62], [1.4, 2.03, 55.34], [0.31, 11.63, 54.69], [1.76, 9.7, 54.41], [3.33, 1.94, 53.63], [4.65, 0.06, 52.92], [3.16, 10.16, 52.48], [1.78, 2.31, 51.55], [5.93, 0.5, 50.93], [1.77, 10.6, 50.31], [3.17, 2.76, 49.39], [4.67, 0.97, 48.94], [3.31, 11.04, 48.25], [1.69, 3.25, 47.55], [0.19, 1.45, 47.09], [1.78, 11.48, 46.18], [5.93, 9.68, 45.56], [4.75, 1.91, 44.94], [3.17, 0.02, 44.02], [4.67, 10.14, 43.56], [0.33, 2.35, 42.87], [1.69, 0.51, 42.17], [0.19, 10.63, 41.72], [4.76, 2.79, 40.8], [2.96, 0.98, 40.18], [4.75, 11.09, 39.56], [0.19, 3.24, 38.64], [1.69, 1.45, 38.18], [0.33, 11.53, 37.49], [1.69, 9.69, 36.8], [3.16, 1.94, 36.34], [4.97, 0.22, 35.27], [3.2, 10.18, 35.01], [2.26, 2.22, 33.78], [0.45, 0.38, 33.12], [1.94, 10.41, 32.98], [3.67, 2.46, 31.53], [5.02, 0.21, 31.09], [3.64, 9.97, 31.34], [1.44, 4.76, 56.05], [2.52, 9.26, 56.62], [4.38, 7.99, 55.34], [3.28, 5.68, 54.69], [4.74, 3.74, 54.41], [0.35, 7.9, 53.63], [1.68, 6.01, 52.92], [0.18, 4.21, 52.48], [4.76, 8.26, 51.55], [2.96, 6.46, 50.93], [4.75, 4.65, 50.31], [0.19, 8.72, 49.39], [1.69, 6.92, 48.94], [0.33, 5.08, 48.25], [4.67, 9.2, 47.55], [3.16, 7.41, 47.09], [4.76, 5.53, 46.18], [2.96, 3.72, 45.56], [1.77, 7.87, 44.94], [0.19, 5.98, 44.02], [1.69, 4.19, 43.56], [3.31, 8.3, 42.87], [4.67, 6.47, 42.17], [3.16, 4.67, 41.72], [1.78, 8.75, 40.8], [5.93, 6.94, 40.18], [1.77, 5.13, 39.56], [3.17, 9.2, 38.64], [4.67, 7.41, 38.18], [3.31, 5.57, 37.49], [4.67, 3.73, 36.8], [0.19, 7.89, 36.34], [1.28, 5.67, 35.77], [5.95, 3.68, 34.71], [4.3, 7.91, 34.29], [2.99, 5.74, 33.74], [4.67, 4.26, 32.72], [0.48, 8.61, 32.84], [1.61, 6.7, 32.09], [5.34, 6.07, 31.31]], "relaxed_positions_A": [[3.71, 3.69, 7.38], [5.23, 0.7, 7.38], [5.89, 2.89, 8.2], [3.05, 11.82, 8.2], [2.26, 2.22, 8.71], [0.72, 5.19, 8.71], [3.7, 5.23, 10.35], [5.24, 2.26, 10.35], [0.0, 0.01, 11.04], [2.98, 2.98, 11.04], [2.25, 0.73, 11.76], [0.73, 3.71, 11.76], [3.69, 3.69, 13.31], [5.24, 0.71, 13.31], [0.0, 2.98, 14.03], [2.98, 0.0, 14.03], [2.26, 2.26, 14.74], [0.71, 5.24, 14.74], [3.69, 5.24, 16.29], [5.24, 2.26, 16.29], [0.0, 0.0, 17.01], [2.98, 2.98, 17.01], [2.26, 0.71, 17.72], [0.71, 3.69, 17.72], [3.69, 3.69, 19.27], [5.24, 0.71, 19.27], [0.0, 2.98, 19.98], [2.98, 0.0, 19.98], [2.26, 2.26, 20.7], [0.71, 5.24, 20.7], [3.69, 5.24, 22.25], [5.24, 2.26, 22.25], [0.0, 0.0, 22.96], [2.98, 2.98, 22.96], [2.26, 0.71, 23.68], [0.71, 3.69, 23.68], [3.7, 3.7, 25.23], [5.24, 0.72, 25.21], [0.01, 2.98, 25.94], [2.99, -0.0, 25.92], [2.27, 2.28, 26.65], [0.73, 5.24, 26.65], [3.73, 5.16, 28.26], [5.26, 2.25, 28.22], [5.97, 11.88, 28.85], [2.95, 2.89, 28.91], [2.15, 0.7, 29.49], [0.74, 3.64, 29.65], [3.71, 9.64, 7.38], [5.23, 6.66, 7.38], [5.89, 8.84, 8.2], [3.05, 5.87, 8.2], [2.26, 8.17, 8.71], [0.72, 11.15, 8.71], [3.7, 11.19, 10.35], [5.24, 8.21, 10.35], [0.0, 5.96, 11.04], [2.98, 8.94, 11.04], [2.25, 6.69, 11.76], [0.73, 9.67, 11.76], [3.69, 9.65, 13.31], [5.24, 6.67, 13.31], [0.0, 8.94, 14.03], [2.98, 5.96, 14.03], [2.26, 8.22, 14.74], [0.71, 11.2, 14.74], [3.69, 11.2, 16.29], [5.24, 8.22, 16.29], [0.0, 5.96, 17.01], [2.98, 8.94, 17.01], [2.26, 6.67, 17.72], [0.71, 9.65, 17.72], [3.69, 9.65, 19.27], [5.24, 6.67, 19.27], [0.0, 8.94, 19.98], [2.98, 5.96, 19.98], [2.26, 8.22, 20.7], [0.71, 11.2, 20.7], [3.69, 11.2, 22.25], [5.24, 8.22, 22.25], [0.0, 5.96, 22.96], [2.98, 8.94, 22.96], [2.26, 6.67, 23.68], [0.71, 9.65, 23.68], [3.7, 9.64, 25.22], [5.25, 6.66, 25.24], [5.96, 8.93, 25.93], [2.99, 5.95, 25.98], [2.27, 8.22, 26.68], [0.71, 11.19, 26.59], [3.68, 11.19, 28.16], [5.23, 8.2, 28.26], [5.98, 5.85, 28.89], [2.94, 8.98, 28.93], [2.21, 6.73, 29.63], [0.73, 9.7, 29.55], [4.38, 10.73, 56.03], [5.47, 3.32, 56.6], [1.36, 2.04, 55.33], [0.27, 11.64, 54.67], [1.73, 9.71, 54.39], [3.3, 1.95, 53.61], [4.62, 0.07, 52.9], [3.13, 10.18, 52.46], [1.75, 2.32, 51.54], [5.9, 0.51, 50.92], [1.74, 10.62, 50.3], [3.13, 2.77, 49.37], [4.64, 0.98, 48.92], [3.28, 11.05, 48.23], [1.66, 3.26, 47.53], [0.15, 1.47, 47.07], [1.75, 11.5, 46.16], [5.9, 9.69, 45.54], [4.72, 1.92, 44.92], [3.13, 0.04, 44.0], [4.64, 10.16, 43.54], [0.3, 2.36, 42.85], [1.66, 0.52, 42.16], [0.15, 10.64, 41.7], [4.73, 2.8, 40.78], [2.92, 1.0, 40.16], [4.72, 11.1, 39.54], [0.15, 3.26, 38.62], [1.66, 1.46, 38.16], [0.3, 11.54, 37.47], [1.66, 9.7, 36.78], [3.13, 1.95, 36.32], [4.95, 0.23, 35.26], [3.15, 10.2, 34.98], [2.26, 2.28, 33.8], [0.42, 0.46, 33.11], [1.87, 10.47, 32.97], [3.63, 2.51, 31.5], [4.98, 0.33, 31.09], [3.56, 10.07, 31.29], [1.41, 4.78, 56.03], [2.49, 9.28, 56.6], [4.34, 8.0, 55.33], [3.25, 5.69, 54.67], [4.71, 3.75, 54.39], [0.32, 7.91, 53.61], [1.64, 6.03, 52.9], [0.15, 4.22, 52.46], [4.73, 8.28, 51.54], [2.92, 6.47, 50.92], [4.72, 4.66, 50.3], [0.15, 8.73, 49.37], [1.66, 6.94, 48.92], [0.3, 5.1, 48.23], [4.64, 9.22, 47.53], [3.13, 7.42, 47.07], [4.73, 5.54, 46.16], [2.92, 3.73, 45.54], [1.74, 7.88, 44.92], [0.15, 5.99, 44.0], [1.66, 4.2, 43.54], [3.28, 8.32, 42.85], [4.64, 6.48, 42.16], [3.13, 4.69, 41.7], [1.75, 8.76, 40.78], [5.9, 6.95, 40.16], [1.74, 5.14, 39.54], [3.13, 9.21, 38.62], [4.64, 7.42, 38.16], [3.28, 5.58, 37.47], [4.64, 3.74, 36.78], [0.15, 7.91, 36.32], [1.24, 5.66, 35.76], [5.9, 3.7, 34.68], [4.29, 7.93, 34.28], [2.93, 5.81, 33.7], [4.62, 4.32, 32.7], [0.38, 8.69, 32.73], [1.53, 6.74, 32.03], [5.28, 6.1, 31.25]], "largest_force_eV_per_A": 0.035}, "notes_on_the_results": {"warnings": ["The joined cell has rearranged, moving an atom of Se in AgGaSe₂ by 1.3 Å, and another search could end elsewhere."]}, "run_times": ["structure search with the learned potential PET-MAD and D3 (176 atoms): 237 s on 16 vCPUs (Intel Xeon).", "r²SCAN+rVV10 potentials and edges of a bulk crystal in our DFT code, 2 runs (8 to 12 atoms): 6 to 7 s each on 16 vCPUs (AMD EPYC, Intel Xeon).", "HSE06 band edges of a bulk crystal in our DFT code, 2 runs (8 to 12 atoms): 13 to 15 s each on 16 vCPUs (AMD EPYC).", "r²SCAN+rVV10 relaxation of a slab in our DFT code, 5 runs (80 to 176 atoms): 175 to 1,710 s each on 16 vCPUs (Intel Xeon).", "r²SCAN+rVV10 single point of a slab in our DFT code, 5 runs (80 to 176 atoms): 78 to 688 s each on 16 vCPUs (Intel Xeon)."]}